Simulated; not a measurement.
{"material": "Pm-3n Nb₃Sn(110) on Ia-3 Dy₂O₃(110)", "family": "metals on semiconductors and insulators", "design": {"substrate": "Dy2O3", "film": "Nb3Sn", "fit": 1}, "method": "One abrupt interface between two stoichiometric slabs in vacuum, at 0 K, with the film strained to the substrate. Indices are on the axes of each space group's standard setting. Each crystal was relaxed beforehand in r²SCAN+rVV10 in VASP. The learned potential PET-MAD ranked its faces and endings, and with D3 chose the arrangement, and but for magnetic metals and some other magnets set the film's thinning and inner displacements and each slab's far face, which DFT holds as they are. r²SCAN+rVV10 in our DFT code (PAW, 480 eV, dipole correction) relaxed up to 6 Å on each side of the interface, and the same atoms of each slab alone, for up to three pairs of endings. The values are those of the pair with the highest work of separation less the cost of its two cuts, which is the potential's less what the bare slabs gain in DFT. Band edges are those of the unstrained bulk crystals in HSE06, plus any spin–orbit shift from r²SCAN in VASP, lined up by the atoms' potentials in each slab's middle, and followed to the interface along any field there.", "check_against_measurements": {"summary": "The barriers were compared with published measurements on 249 pairs, whatever face was measured and with a pair's two barriers related by its measured gap, and were 0.45 eV off for electrons and 0.53 for holes (root mean square), with the largest misses on wide gaps. Their differences between two substrates under one metal beat predicting none, though for electrons only narrowly without the gaps of over 5 eV, but those between two metals on one substrate didn't: they were 0.44 eV off against 0.38, though 70% of those measured at 0.2 eV or more had the right sign. The works were compared with those of 62 pairs, mostly from liquid drops on ceramics or glass and then raised by 28% (the median by which the solid metals' calculated surface energies exceed their liquids' measured surface tensions), and were 0.76 J/m² too high on average, most of all on nitrides, SiC and diamond, and their differences were worse than predicting none (1.04 against 0.54 J/m²). The dipole is unchecked. Where two metals' barriers were calculated to differ by 0.65 eV or more, the measured difference was typically a third of that, so a ranking of metals is the calculation's, and may not hold in real contacts. The 25 electron barriers that were calculated at 0.6 eV or less, with 1.5 eV or more for holes, were 0.5 eV too low on average. About a fifth of the library was added after this comparison: most of its magnets, ordered alloys and semimetals, every crystal of over 24 atoms, and those with Pr, Nd or a noble gas. Eleven electron barriers with those metals, seven of them Cr's, were then 0.77 eV off, or 0.43 without Cr on BN, which was 2.2 eV too low. Three more were stopped unfinished.", "properties": {"electron barrier": {"bar": "missed, with an error in a change of substrate of 0.63 eV, against a bar of 0.40 and 1.31 for predicting no change", "least_change_taken_as_resolved": "0.65 eV"}, "hole barrier": {"bar": "missed, with an error in a change of substrate of 0.80 eV, against a bar of 0.40 and 1.71 for predicting no change", "least_change_taken_as_resolved": "0.8 eV"}}, "failed": {"a barrier's change between two metals on one substrate": "an error of 0.44 eV, against a bar of 0.40 and 0.38 for predicting no change", "work of separation": "an error in a change of 1.04 J/m², against a bar of 0.45 and 0.54 for predicting no change"}}, "known_limit": "Against measurements of liquid metals on crystals with a gap, this method's works of separation did worse than predicting no change. They are those of ideal, clean faces, and can be many times the measured ones, above all on diamond, SiC and nitrides. Where our DFT code holds a lanthanide's 4f shell in the core, it uses pslibrary's PAW files with an added f projector. That projector was set by agreement with VASP, so a repeat in VASP isn't wholly independent.", "warnings": ["The 4f electrons of Dy are held in the core, as for a trivalent atom, by pslibrary's PAW files with an added f projector that was set by agreement with VASP.", "Only those faces of Dy₂O₃ that have small cells were tried, so it may have one of lower energy.", "Nothing tests how far the two crystals would react in time, or whether this interface could be grown. Other faces, endings or oxygen contents can give very different values."], "caution": "Some of these results are doubtful; see the notes after them.", "substrate": {"formula": "Dy2O3", "space_group": "Ia-3", "lattice_lengths_A": [10.57, 10.57, 10.57], "face": "(110)", "cells_in_the_ending": 1, "outer_planes_before_relaxing": "DyO₃, Dy₃O₂ at 0.4 Å, O at 0.6 Å, Dy₃O₃ at 2.1 Å", "on_the_relaxed_bare_face": "each element's outermost atom lies at a depth of 0.0 Å for O and 0.2 Å for Dy", "hse06_gap_eV": 5.49, "r2scan_rvv10_gap_without_spin_orbit_coupling_eV": 4.43, "spin_orbit_coupling_included": true, "bare_ionisation_energy_eV": 6.06, "bare_electron_affinity_eV": 0.57}, "film": {"formula": "Nb3Sn", "space_group": "Pm-3n", "lattice_lengths_A": [5.291, 5.291, 5.291], "face": "(110)", "cells_in_the_ending": 1, "outer_planes_before_relaxing": "Nb₂, Nb₂ at 0.9 Å, Nb₂ at 1.9 Å, Sn₂ at 2.8 Å", "on_the_relaxed_bare_face": "each element's outermost atom lies at a depth of 0.0 Å for Nb and 2.7 Å for Sn", "note": "The lattice lengths are the unstrained crystal's, and the bare levels the strained film's.", "bare_work_function_eV": 3.7}, "fit": "2 cells of Nb₃Sn(110) on 1 of Dy₂O₃(110), with [1-1-1] along [1-1-1], in 79.0 Å² and 164 atoms; the film is strained by −0.1% and −0.1% in the plane and +0.2% along its normal", "values": {"electron_barrier_eV": 1.31, "hole_barrier_eV": 4.18, "work_of_separation_J_per_m2": 2.22, "shortest_distance_across_A": 1.97, "interface_dipole_eV": 1.82}, "standard_errors": {"work_of_separation_J_per_m2": 0.07, "electron_barrier_eV": 0.02, "hole_barrier_eV": 0.02, "interface_dipole_eV": 0.08, "shortest_distance_across_A": 0.07}, "definitions": {"electron_barrier_eV": "The substrate's conduction edge less the Fermi level.", "hole_barrier_eV": "The Fermi level less the substrate's valence edge.", "work_of_separation_J_per_m2": "The energy to part the interface into two relaxed slabs, with the film still strained.", "shortest_distance_across_A": "The shortest distance between an atom of the substrate and one of the film.", "interface_dipole_eV": "How far joining raises the film's levels against the substrate's, from where a common vacuum level puts them.", "standard_errors": "Rough allowances for tied endings, a field in a slab, charge in r²SCAN's bands or a semimetal's gap on the k-mesh. They aren't statistical, and leave out the method's own error."}, "search": ["the learned potential PET-MAD, with D3's dispersion, relaxed 64 placings of 6 pairs of endings, and has a work of separation of 2.29 J/m² for this one", "Dy₂O₃ ends, before relaxing and in one cell of its face, in DyO₃, Dy₃O₂ at 0.4 Å, O at 0.6 Å, Dy₃O₃ at 2.1 Å", "Nb₃Sn ends, before relaxing and in one cell of its face, in Nb₂, Nb₂ at 0.9 Å, Nb₂ at 1.9 Å, Sn₂ at 2.8 Å", "the potential has no spin, and was given Y in place of Dy"], "other_endings": ["in the same DFT with Dy₂O₃ ending in Dy₃O₃, DyO₃ at 0.4 Å, DyO₃ at 1.9 Å, Dy₃O₂ at 2.2 Å, which ranks 0.14 J/m² behind: electron barrier 1.35 eV, hole barrier 4.14 eV, dipole +1.99 eV and work of separation 2.08 J/m², with a bare ionisation energy of 5.86 eV for Dy₂O₃ and Nb–O nearest across (its joined cell's furthest atom, of O, moved 1.23 Å; less sure, for a rearranged joined cell)", "in the same DFT with Nb₃Sn ending in Sn, Nb₂ at 0.9 Å, Nb₂ at 1.9 Å, Nb₂ at 2.8 Å (the cut goes through a plane of Sn₂, and leaves it partly filled, with Sn), which ranks 0.80 J/m² behind: electron barrier 1.39 eV, hole barrier 4.11 eV, dipole +2.57 eV and work of separation 1.45 J/m², with a bare work function of 4.52 eV for Nb₃Sn and Nb–O nearest across (its joined cell's furthest atom, of Nb, moved 1.12 Å)", "another pair of endings ties with the first, in this ranking or in the potential's alone, so its values could have come first"], "bonding": "shortest distance across 1.97 Å (Nb–O, the film's atom first); contacts within 1.17 times their covalent radii and 0.7 Å of both atoms' shortest: Nb–O 6.3 per nm² at 1.97–2.31 Å, Nb–Dy 3.8 per nm² at 3.08–3.67 Å", "structure": {"cell_A": [[9.154, 0.0, 0.0], [-3.051, 8.63, 0.0], [0.0, 0.0, 46.08]], "symbols": "Dy O O O Dy Dy O O O Dy O Dy O O Dy Dy O O Dy O Dy O O O Dy Dy O O O Dy O Dy O O Dy Dy O O Dy O Dy O O O Dy Dy O O O Dy O Dy O O Dy Dy O O Dy O Dy O O O Dy Dy O O O Dy O Dy O O Dy Dy O O Dy O Dy O O O Dy Dy O O O Dy O Dy O O Dy Dy O O Dy O Sn Sn Nb Nb Nb Nb Nb Nb Sn Sn Nb Nb Nb Nb Nb Nb Sn Sn Nb Nb Nb Nb Nb Nb Sn Sn Nb Nb Nb Nb Nb Nb Sn Sn Nb Nb Nb Nb Nb Nb Sn Sn Nb Nb Nb Nb Nb Nb Sn Sn Nb Nb Nb Nb Nb Nb Sn Sn Nb Nb Nb Nb Nb Nb", "substrate_atoms": 100, "positions_from_the_learned_potential_A": [[1.73, 5.12, 6.63], [5.41, 7.99, 6.6], [5.15, 0.82, 6.59], [3.92, 5.13, 6.67], [4.37, 2.92, 6.84], [-1.75, 7.25, 6.85], [6.48, 3.27, 6.99], [2.04, 3.06, 6.92], [-0.43, 5.51, 6.8], [7.3, 1.18, 7.01], [-0.76, 8.54, 8.22], [4.39, 6.59, 8.22], [2.03, 6.39, 8.35], [-0.49, 2.27, 8.51], [-1.5, 4.28, 8.47], [1.5, 8.61, 8.54], [6.59, 6.32, 8.62], [4.01, 2.17, 8.86], [1.68, 2.01, 8.82], [6.78, 0.09, 8.87], [-1.33, 7.39, 10.24], [6.59, 3.24, 10.29], [4.06, 5.6, 10.26], [-0.47, 5.25, 10.37], [1.72, 5.67, 10.46], [7.81, 1.36, 10.45], [2.05, 3.47, 10.53], [0.83, 7.83, 10.61], [0.85, 0.79, 10.62], [4.39, 3.39, 10.69], [3.9, 8.62, 12.0], [7.43, 4.45, 12.08], [-2.32, 6.71, 12.09], [3.78, 1.84, 12.23], [4.58, 6.47, 12.32], [1.53, 2.16, 12.32], [-0.73, 2.48, 12.41], [2.32, 6.24, 12.55], [1.72, 8.49, 12.56], [5.25, 4.32, 12.64], [7.82, 0.94, 13.95], [2.2, 3.51, 14.02], [-0.85, 5.11, 14.03], [1.0, 0.86, 14.11], [-1.72, 7.27, 14.19], [4.38, 2.96, 14.19], [0.47, 7.7, 14.26], [5.11, 7.37, 14.34], [5.63, 1.09, 14.35], [1.33, 5.53, 14.43], [5.38, 4.23, 15.74], [1.33, 2.3, 15.82], [8.16, 2.11, 15.83], [2.58, 6.61, 15.97], [4.58, 0.0, 16.06], [-1.53, 4.32, 16.06], [3.53, 2.02, 16.14], [-2.05, 6.52, 16.29], [4.77, 6.33, 16.3], [0.73, 4.4, 16.38], [4.77, 3.1, 17.68], [0.47, 7.54, 17.76], [1.0, 1.26, 17.77], [5.63, 0.93, 17.85], [7.82, 1.36, 17.92], [1.72, 5.67, 17.92], [5.11, 7.77, 18.0], [6.95, 3.52, 18.08], [3.9, 5.12, 18.09], [-1.72, 7.69, 18.17], [0.88, 4.32, 19.54], [4.37, 0.13, 19.53], [3.78, 2.42, 19.6], [6.82, 6.15, 19.74], [1.54, 2.15, 19.78], [4.57, 6.46, 19.8], [2.33, 6.8, 19.94], [8.45, 1.93, 20.02], [-1.31, 4.19, 19.99], [-0.87, 8.63, 20.09], [1.73, 5.25, 21.48], [5.25, 7.78, 21.58], [5.23, 0.82, 21.49], [4.03, 5.22, 21.7], [4.38, 3.01, 21.66], [-1.71, 7.27, 21.67], [6.61, 3.39, 21.74], [2.04, 3.06, 21.88], [-0.46, 5.38, 21.86], [7.4, 1.19, 21.81], [2.36, 0.04, 22.99], [4.41, 6.68, 23.43], [2.02, 6.44, 23.5], [-0.58, 2.16, 23.49], [-1.42, 4.22, 23.45], [1.45, 8.61, 23.41], [6.63, 6.2, 23.59], [4.06, 2.17, 23.72], [1.66, 1.91, 23.73], [6.78, 0.18, 23.73], [5.21, 4.18, 39.49], [3.72, 8.45, 39.49], [6.07, 6.81, 38.57], [-0.19, 1.51, 38.57], [5.99, 2.0, 37.64], [1.41, 8.47, 37.63], [4.52, 7.89, 36.74], [1.35, 0.41, 36.73], [8.27, 2.0, 35.76], [3.71, 1.99, 35.76], [5.99, 0.37, 34.87], [5.98, 3.62, 34.87], [5.99, 8.47, 33.92], [4.46, 6.31, 33.92], [4.46, 1.45, 32.98], [7.52, 2.53, 32.98], [5.23, 4.15, 32.04], [3.7, 8.47, 32.04], [5.99, 6.85, 31.1], [-0.11, 1.45, 31.1], [6.01, 1.99, 30.21], [1.42, 8.46, 30.18], [4.44, 7.9, 29.24], [1.44, 0.4, 29.22], [8.13, 2.01, 28.29], [3.79, 2.01, 28.43], [5.85, 0.28, 27.25], [6.17, 3.75, 27.01], [6.01, 8.48, 26.68], [4.44, 6.3, 26.72], [4.41, 2.14, 25.66], [7.48, 1.4, 25.21], [-0.9, 8.5, 39.49], [0.67, 4.14, 39.49], [3.02, 2.49, 38.57], [2.86, 5.83, 38.57], [-0.11, 6.31, 37.64], [7.51, 4.16, 37.63], [1.47, 3.57, 36.74], [4.4, 4.73, 36.73], [2.16, 6.31, 35.76], [6.76, 6.3, 35.76], [-0.11, 4.68, 34.87], [-0.12, 7.93, 34.87], [2.94, 4.15, 33.92], [1.41, 1.99, 33.92], [-1.64, 5.77, 32.98], [1.41, 6.85, 32.98], [-0.88, 8.46, 32.04], [0.65, 4.15, 32.04], [2.94, 2.53, 31.1], [2.94, 5.77, 31.1], [-0.12, 6.31, 30.21], [7.52, 4.15, 30.17], [1.35, 3.59, 29.21], [4.51, 4.72, 29.21], [2.06, 6.28, 28.38], [6.85, 6.31, 28.38], [-0.21, 4.7, 27.01], [0.01, 8.01, 27.07], [2.92, 4.15, 26.62], [1.43, 2.04, 26.79], [-1.98, 6.38, 25.51], [1.62, 6.23, 25.49]], "relaxed_positions_A": [[1.73, 5.12, 6.63], [5.41, 7.99, 6.6], [5.15, 0.82, 6.59], [3.92, 5.13, 6.67], [4.37, 2.92, 6.84], [-1.75, 7.25, 6.85], [6.48, 3.27, 6.99], [2.04, 3.06, 6.92], [-0.43, 5.51, 6.8], [7.3, 1.18, 7.01], [-0.76, 8.54, 8.22], [4.39, 6.59, 8.22], [2.03, 6.39, 8.35], [-0.49, 2.27, 8.51], [-1.5, 4.28, 8.47], [1.5, 8.61, 8.54], [6.59, 6.32, 8.62], [4.01, 2.17, 8.86], [1.68, 2.01, 8.82], [6.78, 0.09, 8.87], [-1.33, 7.39, 10.24], [6.59, 3.24, 10.29], [4.06, 5.6, 10.26], [-0.47, 5.25, 10.37], [1.72, 5.67, 10.46], [7.81, 1.36, 10.45], [2.05, 3.47, 10.53], [0.83, 7.83, 10.61], [0.85, 0.79, 10.62], [4.39, 3.39, 10.69], [3.9, 8.62, 12.0], [7.43, 4.45, 12.08], [-2.32, 6.71, 12.09], [3.78, 1.84, 12.23], [4.58, 6.47, 12.32], [1.53, 2.16, 12.32], [-0.73, 2.48, 12.41], [2.32, 6.24, 12.55], [1.72, 8.49, 12.56], [5.25, 4.32, 12.64], [7.82, 0.94, 13.95], [2.2, 3.51, 14.02], [-0.85, 5.11, 14.03], [1.0, 0.86, 14.11], [-1.72, 7.27, 14.19], [4.38, 2.96, 14.19], [0.47, 7.7, 14.26], [5.11, 7.37, 14.34], [5.63, 1.09, 14.35], [1.33, 5.53, 14.43], [5.38, 4.23, 15.74], [1.33, 2.3, 15.82], [8.16, 2.11, 15.83], [2.58, 6.61, 15.97], [4.58, 0.0, 16.06], [-1.53, 4.32, 16.06], [3.53, 2.02, 16.14], [-2.05, 6.52, 16.29], [4.77, 6.33, 16.3], [0.73, 4.4, 16.38], [4.77, 3.1, 17.68], [0.47, 7.54, 17.76], [1.0, 1.26, 17.77], [5.63, 0.93, 17.85], [7.82, 1.36, 17.92], [1.72, 5.67, 17.92], [5.11, 7.77, 18.0], [6.95, 3.52, 18.08], [3.9, 5.12, 18.09], [-1.72, 7.69, 18.17], [0.88, 4.32, 19.5], [4.36, 0.14, 19.54], [3.78, 2.41, 19.57], [6.83, 6.14, 19.71], [1.54, 2.15, 19.79], [4.58, 6.47, 19.82], [2.32, 6.79, 19.91], [8.44, 1.93, 19.99], [-1.3, 4.18, 20.01], [-0.87, 8.62, 20.07], [1.74, 5.26, 21.49], [5.26, 7.78, 21.56], [5.23, 0.82, 21.47], [4.04, 5.21, 21.65], [4.39, 3.01, 21.65], [-1.71, 7.24, 21.68], [6.61, 3.39, 21.73], [2.04, 3.07, 21.83], [-0.45, 5.35, 21.85], [7.41, 1.19, 21.82], [2.37, 0.03, 22.93], [4.42, 6.66, 23.41], [2.04, 6.45, 23.45], [-0.56, 2.16, 23.43], [-1.42, 4.21, 23.48], [1.46, 8.62, 23.42], [6.63, 6.17, 23.58], [4.02, 2.2, 23.66], [1.66, 1.89, 23.68], [6.81, 0.14, 23.7], [5.19, 4.25, 39.49], [3.71, 8.52, 39.49], [6.06, 6.87, 38.57], [-0.21, 1.58, 38.57], [5.97, 2.06, 37.64], [1.4, 8.54, 37.63], [4.5, 7.95, 36.74], [1.34, 0.48, 36.74], [8.25, 2.07, 35.76], [3.69, 2.05, 35.76], [5.98, 0.44, 34.88], [5.96, 3.68, 34.88], [5.97, 8.53, 33.92], [4.45, 6.38, 33.92], [4.45, 1.52, 32.99], [7.5, 2.6, 32.98], [5.21, 4.22, 32.05], [3.69, 8.53, 32.05], [5.98, 6.91, 31.11], [-0.13, 1.52, 31.11], [5.99, 2.06, 30.24], [1.41, 8.52, 30.18], [4.44, 7.97, 29.24], [1.43, 0.47, 29.21], [8.13, 2.08, 28.3], [3.78, 2.08, 28.4], [5.84, 0.3, 27.33], [6.14, 3.84, 27.05], [6.01, 8.54, 26.67], [4.43, 6.35, 26.74], [4.51, 2.17, 25.57], [7.36, 1.37, 25.21], [-0.91, 8.56, 39.49], [0.66, 4.21, 39.49], [3.01, 2.56, 38.57], [2.84, 5.9, 38.57], [-0.13, 6.38, 37.64], [7.5, 4.22, 37.63], [1.45, 3.64, 36.74], [4.39, 4.8, 36.74], [2.15, 6.38, 35.76], [6.74, 6.37, 35.76], [-0.12, 4.75, 34.88], [-0.14, 8.0, 34.88], [2.92, 4.22, 33.92], [1.4, 2.06, 33.92], [-1.65, 5.84, 32.99], [1.4, 6.91, 32.98], [-0.89, 8.53, 32.05], [0.63, 4.22, 32.05], [2.92, 2.6, 31.11], [2.92, 5.84, 31.11], [-0.13, 6.37, 30.25], [7.51, 4.21, 30.19], [1.36, 3.64, 29.22], [4.49, 4.79, 29.23], [2.03, 6.32, 28.37], [6.86, 6.37, 28.38], [-0.24, 4.74, 26.92], [0.02, 8.09, 27.02], [2.94, 4.2, 26.59], [1.4, 2.13, 26.74], [-1.93, 6.48, 25.52], [1.59, 6.25, 25.49]], "largest_force_eV_per_A": 0.05}, "notes_on_the_results": {"warnings": ["The joined cell has rearranged, moving an atom of Nb in Nb₃Sn by 1.3 Å, and another search could end elsewhere."]}, "run_times": ["structure search with the learned potential PET-MAD and D3 (164 atoms): 518 s on 16 vCPUs (AMD EPYC).", "r²SCAN+rVV10 potentials and edges of a bulk crystal in our DFT code (40 atoms): 9 s on 16 vCPUs (AMD EPYC).", "HSE06 band edges of a bulk crystal in our DFT code (40 atoms): 116 s on 60 vCPUs (AMD EPYC).", "r²SCAN+rVV10 relaxation of a slab in our DFT code, 7 runs (64 to 164 atoms): 65 to 1,811 s each on 16 vCPUs (AMD EPYC, Intel Xeon).", "r²SCAN+rVV10 single point of a slab in our DFT code, 3 runs (164 atoms): 314 to 406 s each on 60 vCPUs (AMD EPYC, Intel Xeon).", "r²SCAN+rVV10 single point of a slab in our DFT code, 4 runs (64 to 100 atoms): 54 to 128 s each on 16 vCPUs (AMD EPYC, Intel Xeon)."]}